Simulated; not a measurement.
{"series": "Wet etching by OH⁻ with N(CH₃)₄⁺, with 3 further water molecules: Si(OH)₂R–NHSiH₃", "what_changes": "the group R on the centre", "about": "These values are gathered from the members' own records, and the series may have further members that aren't given here. A pair of members is compared in the methods that have both. The methods disagree on it if two put it in opposite orders, each by more than any stated margin, and it's otherwise too close to tell if one is within that margin. Signs are counted likewise. A percentage is null where the mean size is within the margin. Agreement between methods doesn't show that they're right.", "quantities": [{"quantity": "the free-energy barrier at 25 °C, in kJ/mol, as the largest rise from the separate reactants, their complex or an intermediate", "methods_and_checks": ["Each cluster is a free molecule, whose name gives the bond that breaks after a dash, or as atoms 1 and 2 of its SMILES, and one step's rate isn't a film's etch rate. The functionals' values are def2-TZVPD single points by PySCF 2.15.1, in SMD water unless another continuum is named, on B3LYP-D4's structures, which a learned potential proposed, and with B3LYP-D4's vibrations. Any CCSD(T) is Psi4 1.11's DLPNO, with MP2's correction to the basis limit and ωB97M-V's solvation. The separate reactants are the cluster alone, and the etchant with its waters, each at 1 mol/L but for water, which is pure. Every method's barrier is along the path whose top is the lowest found by ωB97M-V, though it may start from a minimum beside that path, and every method's highest free energy is on that same path, which needn't be the lowest by the other methods. These calculations missed their check against measurements. ωB97M-V's barriers are 13 kJ/mol (17%) off on average for molecules in water, and order 49 of 53 clearly different pairs rightly, but its differences are about as far off as the measured ones are large. Against films' etch rates it's 27 kJ/mol (30%) off for Si, Ge and their compounds, and 44 (54%) too low for metals' oxides. It orders only 24 of 35 clear pairs of films rightly, and wrongly makes nitride faster than silica in dilute HF, and Ge slower than Si in H₂O₂.", "Water's own path also runs in such a bath, so a barrier above water's doesn't mean that this etchant slows the step.", "The etchant's parts start together, and the cost of bringing them together from a dilute bath is left out."], "members": [{"member": "SiH(OH)₂–NHSiH₃", "note": "Associative. Its zero leaves out the coming together of C₄H₁₂N⁺ and OH⁻ from a dilute bath, whose free energy is +6 kJ/mol by ωB97M-V at 1 mol/L, from three waters round each.", "ωB97M-V": 61.2, "PBE0-D3(BJ)": 58.8, "r²SCAN-D4": 54.6, "LC-ωPBE-D3(BJ)": 60.1, "ωB97M-V in C-PCM": 63.8}, {"member": "Si(CH₃)(OH)₂–NHSiH₃", "note": "Associative. Its zero leaves out the coming together of C₄H₁₂N⁺ and OH⁻ from a dilute bath, whose free energy is +6 kJ/mol by ωB97M-V at 1 mol/L, from three waters round each.", "ωB97M-V": 69.8, "PBE0-D3(BJ)": 73.1, "r²SCAN-D4": 63.9, "LC-ωPBE-D3(BJ)": 72.7, "ωB97M-V in C-PCM": 65.1}, {"member": "Si(CH₂SiH₃)(OH)₂–NHSiH₃", "note": "Associative. Its zero leaves out the coming together of C₄H₁₂N⁺ and OH⁻ from a dilute bath, whose free energy is +6 kJ/mol by ωB97M-V at 1 mol/L, from three waters round each.", "ωB97M-V": 67.3, "PBE0-D3(BJ)": 71.2, "r²SCAN-D4": 65.8, "LC-ωPBE-D3(BJ)": 67.2, "ωB97M-V in C-PCM": 77.3}, {"member": "SiCl(OH)₂–NHSiH₃", "note": "Associative. Its zero leaves out the coming together of C₄H₁₂N⁺ and OH⁻ from a dilute bath, whose free energy is +6 kJ/mol by ωB97M-V at 1 mol/L, from three waters round each.", "ωB97M-V": 72.0, "PBE0-D3(BJ)": 69.4, "r²SCAN-D4": 63.8, "LC-ωPBE-D3(BJ)": 68.0, "ωB97M-V in C-PCM": 74.9}, {"member": "Si(OPO(OH)₂)(OH)₂–NHSiH₃", "note": "Associative. Its zero leaves out the coming together of C₄H₁₂N⁺ and OH⁻ from a dilute bath, whose free energy is +6 kJ/mol by ωB97M-V at 1 mol/L, from three waters round each.", "ωB97M-V": 60.5, "PBE0-D3(BJ)": 65.1, "r²SCAN-D4": 60.0, "LC-ωPBE-D3(BJ)": 59.7}, {"member": "Si(OSi(OH)₃)(OH)₂–NHSiH₃", "note": "Associative. Its zero leaves out the coming together of C₄H₁₂N⁺ and OH⁻ from a dilute bath, whose free energy is +6 kJ/mol by ωB97M-V at 1 mol/L, from three waters round each.", "ωB97M-V": 53.4, "PBE0-D3(BJ)": 51.2, "r²SCAN-D4": 48.7, "LC-ωPBE-D3(BJ)": 50.5, "ωB97M-V in C-PCM": 54.5}]}, {"quantity": "the path's highest free energy above the separate reactants at 25 °C, in kJ/mol", "methods_and_checks": ["Each cluster is a free molecule, whose name gives the bond that breaks after a dash, or as atoms 1 and 2 of its SMILES, and one step's rate isn't a film's etch rate. The functionals' values are def2-TZVPD single points by PySCF 2.15.1, in SMD water unless another continuum is named, on B3LYP-D4's structures, which a learned potential proposed, and with B3LYP-D4's vibrations. Any CCSD(T) is Psi4 1.11's DLPNO, with MP2's correction to the basis limit and ωB97M-V's solvation. The separate reactants are the cluster alone, and the etchant with its waters, each at 1 mol/L but for water, which is pure. Every method's barrier is along the path whose top is the lowest found by ωB97M-V, though it may start from a minimum beside that path, and every method's highest free energy is on that same path, which needn't be the lowest by the other methods. These calculations missed their check against measurements. ωB97M-V's barriers are 13 kJ/mol (17%) off on average for molecules in water, and order 49 of 53 clearly different pairs rightly, but its differences are about as far off as the measured ones are large. Against films' etch rates it's 27 kJ/mol (30%) off for Si, Ge and their compounds, and 44 (54%) too low for metals' oxides. It orders only 24 of 35 clear pairs of films rightly, and wrongly makes nitride faster than silica in dilute HF, and Ge slower than Si in H₂O₂.", "Water's own path also runs in such a bath, so a barrier above water's doesn't mean that this etchant slows the step.", "The etchant's parts start together, and the cost of bringing them together from a dilute bath is left out."], "members": [{"member": "SiH(OH)₂–NHSiH₃", "ωB97M-V": 41.2, "PBE0-D3(BJ)": 36.7, "r²SCAN-D4": 31.4, "LC-ωPBE-D3(BJ)": 42.0, "ωB97M-V in C-PCM": 37.9}, {"member": "Si(CH₃)(OH)₂–NHSiH₃", "ωB97M-V": 61.6, "PBE0-D3(BJ)": 62.3, "r²SCAN-D4": 52.7, "LC-ωPBE-D3(BJ)": 65.8, "ωB97M-V in C-PCM": 54.8}, {"member": "Si(CH₂SiH₃)(OH)₂–NHSiH₃", "ωB97M-V": 52.4, "PBE0-D3(BJ)": 55.8, "r²SCAN-D4": 48.0, "LC-ωPBE-D3(BJ)": 55.6, "ωB97M-V in C-PCM": 56.4}, {"member": "SiCl(OH)₂–NHSiH₃", "ωB97M-V": 34.6, "PBE0-D3(BJ)": 33.9, "r²SCAN-D4": 28.1, "LC-ωPBE-D3(BJ)": 36.1, "ωB97M-V in C-PCM": 29.4}, {"member": "Si(OPO(OH)₂)(OH)₂–NHSiH₃", "ωB97M-V": -35.1, "PBE0-D3(BJ)": -35.6, "r²SCAN-D4": -39.6, "LC-ωPBE-D3(BJ)": -34.3}, {"member": "Si(OSi(OH)₃)(OH)₂–NHSiH₃", "ωB97M-V": 17.3, "PBE0-D3(BJ)": 12.3, "r²SCAN-D4": 7.1, "LC-ωPBE-D3(BJ)": 18.6, "ωB97M-V in C-PCM": 6.5}]}]}